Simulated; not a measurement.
{"formula": "Ta2Se9", "space_group": "P-1", "property": "effective masses", "method": {"name": "r²SCAN+rVV10 without spin–orbit coupling or phonons, as the bare bands' conductivity masses, averaged over each edge's carriers at 300 K", "program": "The DFT code and BoltzTraP2 26.3.1"}, "notes": ["A carrier's mass is the harmonic mean over directions.", "The distance to the next band is the least at one k-point, among the states within 0.1 eV of the edge.", "Coordinates of k are in the reciprocal axes of the conventional cell."], "caution": "Some of these results are doubtful; see the notes after them.", "values": {"electron_mass_mₑ": 1.4, "electron_masses_by_direction_mₑ": {"at 12° from a": 0.63, "at 12° from the normal to the ac plane": 2.3, "at 5° from c": 5.5}, "electron_density_of_states_mass_mₑ": 3.0, "effective_density_of_conduction_states_at_300_K_per_cm3": 1.3e+20, "conduction_bottom_at": "near k = (0.4, −0.57, 0.36)", "distance_to_the_next_conduction_band_eV": 0.0, "hole_mass_mₑ": 2.8, "hole_masses_by_direction_mₑ": {"at 19° from [011]": 1.4, "at 16° from [10−1]": 5.2, "at 9° from [1−11]": 7.4}, "hole_density_of_states_mass_mₑ": 3.4, "effective_density_of_valence_states_at_300_K_per_cm3": 1.6e+20, "valence_top_at": "zone-boundary point k = (0, 0.5, −0.5)", "distance_to_the_next_valence_band_eV": 0.03}, "structure": {"cell": {"a": 8.201, "b": 8.339, "c": 8.455, "alpha": 99.09, "beta": 94.89, "gamma": 92.14}, "sites": [["Ta", "2i", 0.0839, 0.1375, 0.1022], ["Ta", "2i", 0.4106, 0.4025, 0.3627], ["Se", "2i", 0.0527, 0.5947, 0.7784], ["Se", "2i", 0.0776, 0.84, 0.1738], ["Se", "2i", 0.1114, 0.2864, 0.4148], ["Se", "2i", 0.1658, 0.026, 0.8096], ["Se", "2i", 0.2297, 0.4266, 0.0888], ["Se", "2i", 0.3104, 0.6821, 0.5066], ["Se", "2i", 0.4028, 0.0957, 0.1912], ["Se", "2i", 0.4652, 0.3034, 0.6441], ["Se", "2i", 0.474, 0.6874, 0.9172]], "relaxed_in": "r²SCAN+rVV10", "starting_structure": "a guess, made by putting other elements into another crystal's structure, and relaxing or resizing it with learned potentials"}, "ground_state": {"method": "r²SCAN+rVV10", "program": "dft", "energy_above_hull_meV_per_atom": 31, "magnetic_order": "none"}, "notes_on_the_results": {"notes": ["The gap of these bands, 0.68 eV, is well under HSE06's with spin–orbit coupling, 1.20, so their edges may be other states than the real ones, or have other shapes.", "The remaining notes are on the crystal's structure and ground state.", "At its size, the gap in r²SCAN+rVV10 is typically 20 to 40% too narrow, by our tests, and can be under half the real one."], "on_the_method": {"known_error": "These bands' gap is far from HSE06's, which our tests don't cover, and a light band's mass can then be off by a factor of two or more."}}, "run_times": {"this_property": ["r²SCAN+rVV10 single point with band energies, 7 runs (22 atoms, 48 k-points): from 15 s (bands at 1 k-point) to 1.9 min (bands at 320 k-points) on 16 vCPUs (AMD EPYC), summing to 7.1 min.", "BoltzTraP2, band interpolation and Boltzmann transport (22 atoms, 5 bands, 672 irreducible k-points): 29 s on 4 vCPUs (AMD EPYC).", "Together these used 1.9 vCPU-hours."]}}